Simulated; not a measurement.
{"material": "Fd-3m YIr₂(111) on C2/c Ta₂O₅(110)", "family": "metals on semiconductors and insulators", "design": {"substrate": "Ta2O5", "film": "YIr2", "fit": 1}, "method": "One abrupt interface between two stoichiometric slabs in vacuum, at 0 K, with the film strained to the substrate. Indices are on the axes of each space group's standard setting. Each crystal was relaxed beforehand in r²SCAN+rVV10 in VASP. The learned potential PET-MAD ranked its faces and endings, and with D3 chose the arrangement, and but for magnetic metals and some other magnets set the film's thinning and inner displacements and each slab's far face, which DFT holds as they are. r²SCAN+rVV10 in our DFT code (PAW, 480 eV, dipole correction) relaxed up to 6 Å on each side of the interface, and the same atoms of each slab alone, for up to three pairs of endings. The values are those of the pair with the highest work of separation less the cost of its two cuts, which is the potential's less what the bare slabs gain in DFT. Band edges are those of the unstrained bulk crystals in HSE06, plus any spin–orbit shift from r²SCAN in VASP, lined up by the atoms' potentials in each slab's middle, and followed to the interface along any field there.", "check_against_measurements": {"summary": "The barriers were compared with published measurements on 249 pairs, whatever face was measured and with a pair's two barriers related by its measured gap, and were 0.45 eV off for electrons and 0.53 for holes (root mean square), with the largest misses on wide gaps. Their differences between two substrates under one metal beat predicting none, though for electrons only narrowly without the gaps of over 5 eV, but those between two metals on one substrate didn't: they were 0.44 eV off against 0.38, though 70% of those measured at 0.2 eV or more had the right sign. The works were compared with those of 62 pairs, mostly from liquid drops on ceramics or glass and then raised by 28% (the median by which the solid metals' calculated surface energies exceed their liquids' measured surface tensions), and were 0.76 J/m² too high on average, most of all on nitrides, SiC and diamond, and their differences were worse than predicting none (1.04 against 0.54 J/m²). The dipole is unchecked. Where two metals' barriers were calculated to differ by 0.65 eV or more, the measured difference was typically a third of that, so a ranking of metals is the calculation's, and may not hold in real contacts. The 25 electron barriers that were calculated at 0.6 eV or less, with 1.5 eV or more for holes, were 0.5 eV too low on average. About a fifth of the library was added after this comparison: most of its magnets, ordered alloys and semimetals, every crystal of over 24 atoms, and those with Pr, Nd or a noble gas. Eleven electron barriers with those metals, seven of them Cr's, were then 0.77 eV off, or 0.43 without Cr on BN, which was 2.2 eV too low. Three more were stopped unfinished.", "properties": {"electron barrier": {"bar": "missed, with an error in a change of substrate of 0.63 eV, against a bar of 0.40 and 1.31 for predicting no change", "least_change_taken_as_resolved": "0.65 eV"}, "hole barrier": {"bar": "missed, with an error in a change of substrate of 0.80 eV, against a bar of 0.40 and 1.71 for predicting no change", "least_change_taken_as_resolved": "0.8 eV"}}, "failed": {"a barrier's change between two metals on one substrate": "an error of 0.44 eV, against a bar of 0.40 and 0.38 for predicting no change", "work of separation": "an error in a change of 1.04 J/m², against a bar of 0.45 and 0.54 for predicting no change"}}, "known_limit": "Against measurements of liquid metals on crystals with a gap, this method's works of separation did worse than predicting no change. They are those of ideal, clean faces, and can be many times the measured ones, above all on diamond, SiC and nitrides. Our DFT code often warns that a k-mesh, which is shifted off Γ, lacks the crystal's symmetry. For 107 bulk crystals with that warning, the HSE06 gaps were within 0.1 eV of VASP's. Its effect on the slabs is untested.", "warnings": ["This is the B form of Ta₂O₅, which is made under pressure, and not the form of usual films.", "Nothing tests how far the two crystals would react in time, or whether this interface could be grown. Other faces, endings or oxygen contents can give very different values."], "caution": "Some of these results are doubtful; see the notes after them.", "substrate": {"formula": "Ta2O5", "space_group": "C2/c", "lattice_lengths_A": [12.798, 4.838, 5.511], "face": "(110)", "cells_in_the_ending": 1, "outer_planes_before_relaxing": "TaO₂, O₂ at 1.0 Å, TaO at 1.4 Å, TaO at 2.2 Å", "on_the_relaxed_bare_face": "each element's outermost atom lies at a depth of 0.0 Å for O and 0.6 Å for Ta", "hse06_gap_eV": 4.69, "r2scan_rvv10_gap_without_spin_orbit_coupling_eV": 3.68, "spin_orbit_coupling_included": true, "bare_ionisation_energy_eV": 7.62, "bare_electron_affinity_eV": 2.94}, "film": {"formula": "YIr2", "space_group": "Fd-3m", "lattice_lengths_A": [7.514, 7.514, 7.514], "face": "(111)", "cells_in_the_ending": 1, "outer_planes_before_relaxing": "Y, Ir₃ at 1.6 Å", "on_the_relaxed_bare_face": "each element's outermost atom lies at a depth of 0.0 Å for Y and 1.3 Å for Ir", "note": "The lattice lengths are the unstrained crystal's, and the bare levels the strained film's.", "bare_work_function_eV": 2.29}, "fit": "3 cells of YIr₂(111) on 2 of Ta₂O₅(110), with [10-1] along [001], in 73.3 Å² and 166 atoms; the film is strained by +4.0% and −3.9% in the plane and +0.4% along its normal", "values": {"electron_barrier_eV": 0.69, "hole_barrier_eV": 4.0, "work_of_separation_J_per_m2": 2.52, "shortest_distance_across_A": 2.15, "interface_dipole_eV": -1.33}, "standard_errors": {}, "definitions": {"electron_barrier_eV": "The substrate's conduction edge less the Fermi level.", "hole_barrier_eV": "The Fermi level less the substrate's valence edge.", "work_of_separation_J_per_m2": "The energy to part the interface into two relaxed slabs, with the film still strained.", "shortest_distance_across_A": "The shortest distance between an atom of the substrate and one of the film.", "interface_dipole_eV": "How far joining raises the film's levels against the substrate's, from where a common vacuum level puts them."}, "search": ["the learned potential PET-MAD, with D3's dispersion, relaxed 48 placings of 3 pairs of endings, and has a work of separation of 2.62 J/m² for this one", "Ta₂O₅ ends, before relaxing and in one cell of its face, in TaO₂, O₂ at 1.0 Å, TaO at 1.4 Å, TaO at 2.2 Å", "YIr₂ ends, before relaxing and in one cell of its face, in Y, Ir₃ at 1.6 Å"], "other_endings": ["in the same DFT with YIr₂ ending in Ir, Y at 0.5 Å, Ir₃ at 2.2 Å, which ranks 0.40 J/m² behind: electron barrier 0.79 eV, hole barrier 3.90 eV, dipole −0.19 eV and work of separation 2.12 J/m², with a bare work function of 3.54 eV for YIr₂ and Ir–O nearest across (its joined cell's furthest atom, of O, moved 0.83 Å)", "in the same DFT with YIr₂ ending in Y, Ir at 0.5 Å, Y at 1.1 Å, Ir₃ at 2.7 Å, which ranks 0.46 J/m² behind: electron barrier 0.54 eV, hole barrier 4.14 eV, dipole +0.37 eV and work of separation 2.19 J/m², with a bare work function of 3.85 eV for YIr₂ and Y–O nearest across (its joined cell's furthest atom, of O, moved 0.75 Å; less sure, for the start of a reaction or of mixing)"], "bonding": "shortest distance across 2.15 Å (Y–O, the film's atom first); contacts within 1.17 times their covalent radii and 0.7 Å of both atoms' shortest: Y–O 17.7 per nm² at 2.15–2.95 Å, Ir–Ta 6.8 per nm² at 2.45–2.83 Å", "structure": {"cell_A": [[5.511, 0.0, 0.0], [2.341, 13.31, 0.0], [0.0, 0.0, 44.8]], "symbols": "O Ta O O O Ta O O Ta O O O Ta O O Ta O O O Ta O O Ta O O O Ta O O Ta O O O Ta O O Ta O O O Ta O O Ta O O O Ta O O Ta O O O Ta O O Ta O O O Ta O O Ta O O O Ta O O Ta O O O Ta O O Ta O O O Ta O O Ta O O O Ta O O Ta O O O Ta O O Ta O O O Ta O O Ta O O O Ta O Ir Y Ir Ir Ir Y Ir Y Ir Ir Ir Y Ir Y Ir Ir Ir Y Ir Y Ir Ir Ir Y Ir Y Ir Ir Ir Y Ir Y Ir Ir Ir Y Ir Y Ir Ir Ir Y Ir Y Ir Ir Ir Y Ir Y Ir Ir Ir Y", "substrate_atoms": 112, "positions_from_the_learned_potential_A": [[6.58, 6.51, 7.05], [2.14, 1.62, 7.7], [2.09, 3.45, 7.19], [5.14, 3.93, 8.11], [0.43, 1.41, 8.21], [1.29, 5.0, 8.3], [3.34, 1.76, 9.06], [2.85, 5.63, 9.14], [4.98, 2.69, 9.53], [5.65, 5.96, 9.62], [1.29, 3.52, 9.96], [4.01, 3.86, 10.69], [4.09, 6.01, 10.66], [5.4, 1.19, 10.77], [2.56, 1.56, 11.69], [2.2, 3.44, 11.73], [2.3, 5.55, 11.79], [5.05, 5.79, 12.47], [0.66, 3.41, 12.73], [2.91, 0.2, 12.95], [3.41, 3.61, 13.24], [4.44, 0.91, 13.7], [4.94, 4.32, 13.99], [1.68, 1.1, 14.21], [1.22, 5.38, 14.47], [3.98, 5.64, 15.12], [5.66, 1.09, 15.25], [5.3, 2.97, 15.29], [2.55, 3.3, 16.15], [2.19, 5.18, 16.2], [3.88, 0.64, 16.33], [1.12, 0.89, 16.97], [6.17, 5.17, 17.23], [2.91, 1.96, 17.46], [3.41, 5.37, 17.74], [4.44, 2.66, 18.21], [4.94, 6.08, 18.49], [1.68, 2.86, 18.72], [2.81, 0.49, 18.98], [5.56, 0.74, 19.69], [5.66, 2.84, 19.71], [5.31, 4.71, 19.81], [2.6, 5.01, 20.88], [3.79, 0.13, 20.66], [3.96, 2.44, 21.01], [1.17, 2.68, 21.56], [2.3, 0.19, 21.73], [2.93, 3.61, 22.12], [4.96, 0.27, 22.31], [4.27, 4.28, 23.41], [1.0, 1.16, 22.97], [1.71, 4.45, 23.61], [2.72, 2.08, 23.57], [5.41, 1.95, 24.23], [5.71, 4.95, 24.6], [5.34, 6.73, 24.12], [4.99, 13.17, 7.05], [6.07, 8.28, 7.7], [6.02, 10.1, 7.19], [3.56, 10.58, 8.11], [4.36, 8.06, 8.21], [5.22, 11.66, 8.3], [1.75, 8.42, 9.06], [6.78, 12.28, 9.14], [3.4, 9.35, 9.53], [4.06, 12.61, 9.62], [5.22, 10.18, 9.96], [2.43, 10.51, 10.69], [2.5, 12.66, 10.66], [3.81, 7.84, 10.77], [6.49, 8.22, 11.69], [6.12, 10.09, 11.73], [6.23, 12.2, 11.79], [3.46, 12.44, 12.47], [4.58, 10.07, 12.73], [1.32, 6.85, 12.95], [1.83, 10.27, 13.24], [2.85, 7.56, 13.7], [3.36, 10.97, 13.99], [5.61, 7.76, 14.21], [5.15, 12.04, 14.47], [2.39, 12.29, 15.12], [4.08, 7.75, 15.25], [3.72, 9.63, 15.29], [6.47, 9.96, 16.15], [6.11, 11.84, 16.2], [2.29, 7.29, 16.33], [5.05, 7.55, 16.97], [4.58, 11.83, 17.23], [6.83, 8.61, 17.46], [7.34, 12.02, 17.74], [2.85, 9.32, 18.21], [3.36, 12.73, 18.49], [5.61, 9.52, 18.72], [6.73, 7.14, 18.98], [3.96, 7.38, 19.7], [4.05, 9.55, 19.67], [3.7, 11.4, 19.83], [6.45, 11.62, 20.73], [2.17, 6.87, 20.68], [2.32, 9.04, 20.86], [5.01, 9.44, 21.45], [6.05, 6.86, 21.56], [6.93, 10.25, 22.1], [3.19, 7.07, 22.35], [2.85, 11.0, 23.0], [4.81, 7.9, 22.65], [5.81, 11.36, 23.61], [6.67, 8.83, 23.32], [4.26, 9.13, 24.08], [4.16, 11.06, 24.45], [3.84, 13.04, 24.25], [2.97, 6.87, 37.75], [2.9, 9.81, 37.33], [4.35, 7.58, 35.68], [1.6, 7.57, 35.67], [5.68, 9.76, 35.7], [2.91, 9.77, 34.04], [5.72, 8.27, 33.5], [3.03, 6.76, 32.99], [1.59, 8.95, 31.32], [4.35, 8.96, 31.32], [5.79, 6.74, 31.32], [3.03, 6.72, 29.77], [2.92, 9.67, 29.16], [5.76, 8.14, 28.64], [4.26, 10.38, 26.92], [7.02, 10.42, 27.09], [3.07, 8.08, 27.16], [6.11, 8.37, 25.43], [5.58, 11.3, 37.75], [3.18, 0.94, 37.33], [6.96, 12.02, 35.68], [4.22, 12.01, 35.67], [0.44, 0.89, 35.7], [3.19, 0.89, 34.04], [2.83, 12.7, 33.5], [5.64, 11.2, 32.99], [1.86, 0.08, 31.32], [4.62, 0.09, 31.32], [2.9, 11.18, 31.32], [5.64, 11.18, 29.73], [3.25, 0.78, 29.17], [2.86, 12.59, 28.4], [4.58, 1.52, 27.12], [1.8, 1.55, 27.15], [5.61, 12.55, 27.05], [3.85, 0.27, 24.37], [5.86, 2.43, 37.75], [5.79, 5.37, 37.33], [1.73, 3.14, 35.68], [4.5, 3.13, 35.67], [3.06, 5.33, 35.7], [5.81, 5.33, 34.04], [3.1, 3.83, 33.5], [0.41, 2.32, 32.99], [4.48, 4.52, 31.32], [1.73, 4.52, 31.32], [3.17, 2.3, 31.32], [0.43, 2.27, 29.75], [5.85, 5.19, 29.04], [3.12, 3.76, 28.62], [1.7, 5.95, 26.87], [4.34, 5.9, 26.95], [5.85, 3.66, 26.84], [3.0, 3.53, 25.33]], "relaxed_positions_A": [[6.58, 6.51, 7.05], [2.14, 1.62, 7.7], [2.09, 3.45, 7.19], [5.14, 3.93, 8.11], [0.43, 1.41, 8.21], [1.29, 5.0, 8.3], [3.34, 1.76, 9.06], [2.85, 5.63, 9.14], [4.98, 2.69, 9.53], [5.65, 5.96, 9.62], [1.29, 3.52, 9.96], [4.01, 3.86, 10.69], [4.09, 6.01, 10.66], [5.4, 1.19, 10.77], [2.56, 1.56, 11.69], [2.2, 3.44, 11.73], [2.3, 5.55, 11.79], [5.05, 5.79, 12.47], [0.66, 3.41, 12.73], [2.91, 0.2, 12.95], [3.41, 3.61, 13.24], [4.44, 0.91, 13.7], [4.94, 4.32, 13.99], [1.68, 1.1, 14.21], [1.22, 5.38, 14.47], [3.98, 5.64, 15.12], [5.66, 1.09, 15.25], [5.3, 2.97, 15.29], [2.55, 3.3, 16.15], [2.19, 5.18, 16.2], [3.88, 0.64, 16.33], [1.12, 0.89, 16.97], [6.17, 5.17, 17.23], [2.91, 1.96, 17.46], [3.41, 5.37, 17.74], [4.44, 2.66, 18.21], [4.94, 6.08, 18.49], [1.68, 2.86, 18.72], [2.81, 0.49, 18.98], [5.58, 0.73, 19.64], [5.68, 2.84, 19.77], [5.29, 4.71, 19.79], [2.57, 5.06, 20.79], [3.78, 0.2, 20.68], [3.91, 2.35, 20.86], [1.1, 2.65, 21.54], [2.3, 0.19, 21.75], [3.03, 3.66, 22.03], [5.01, 0.32, 22.29], [4.51, 4.19, 22.91], [1.05, 1.22, 23.04], [2.11, 4.49, 23.65], [2.8, 2.08, 23.51], [5.37, 1.9, 24.33], [6.64, 5.43, 24.95], [5.43, 6.77, 24.29], [4.99, 13.17, 7.05], [6.07, 8.28, 7.7], [6.02, 10.1, 7.19], [3.56, 10.58, 8.11], [4.36, 8.06, 8.21], [5.22, 11.66, 8.3], [1.75, 8.42, 9.06], [6.78, 12.28, 9.14], [3.4, 9.35, 9.53], [4.06, 12.61, 9.62], [5.22, 10.18, 9.96], [2.43, 10.51, 10.69], [2.5, 12.66, 10.66], [3.81, 7.84, 10.77], [6.49, 8.22, 11.69], [6.12, 10.09, 11.73], [6.23, 12.2, 11.79], [3.46, 12.44, 12.47], [4.58, 10.07, 12.73], [1.32, 6.85, 12.95], [1.83, 10.27, 13.24], [2.85, 7.56, 13.7], [3.36, 10.97, 13.99], [5.61, 7.76, 14.21], [5.15, 12.04, 14.47], [2.39, 12.29, 15.12], [4.08, 7.75, 15.25], [3.72, 9.63, 15.29], [6.47, 9.96, 16.15], [6.11, 11.84, 16.2], [2.29, 7.29, 16.33], [5.05, 7.55, 16.97], [4.58, 11.83, 17.23], [6.83, 8.61, 17.46], [7.34, 12.02, 17.74], [2.85, 9.32, 18.21], [3.36, 12.73, 18.49], [5.61, 9.52, 18.72], [6.73, 7.14, 18.98], [3.96, 7.38, 19.65], [4.05, 9.53, 19.73], [3.71, 11.4, 19.81], [6.45, 11.66, 20.69], [2.16, 6.92, 20.71], [2.29, 9.07, 20.85], [4.97, 9.36, 21.47], [6.05, 6.84, 21.59], [6.82, 10.33, 22.1], [3.23, 7.09, 22.36], [2.74, 11.04, 23.02], [4.86, 7.83, 22.79], [5.66, 11.31, 23.48], [6.68, 8.81, 23.27], [4.25, 9.14, 24.13], [3.99, 11.02, 24.55], [3.89, 13.06, 24.27], [3.65, 7.26, 37.71], [3.58, 10.21, 37.29], [5.03, 7.97, 35.64], [2.29, 7.96, 35.63], [6.36, 10.16, 35.66], [3.6, 10.16, 34.0], [6.4, 8.66, 33.45], [3.71, 7.15, 32.95], [2.27, 9.35, 31.28], [5.03, 9.36, 31.28], [6.47, 7.14, 31.28], [3.73, 7.11, 29.72], [3.62, 10.1, 29.09], [6.45, 8.53, 28.6], [5.05, 10.78, 26.9], [7.83, 10.83, 26.78], [3.66, 8.5, 27.12], [6.42, 8.7, 25.4], [6.27, 11.7, 37.71], [3.86, 1.33, 37.29], [7.65, 12.41, 35.64], [4.9, 12.4, 35.63], [1.13, 1.28, 35.66], [3.87, 1.29, 34.0], [3.51, 13.1, 33.45], [6.33, 11.59, 32.95], [2.55, 0.48, 31.28], [5.3, 0.48, 31.28], [3.58, 11.57, 31.28], [6.33, 11.59, 29.74], [3.92, 1.19, 29.16], [3.57, 12.95, 28.38], [5.34, 1.79, 27.07], [2.52, 1.87, 27.04], [6.34, 12.91, 27.12], [3.83, 0.11, 24.27], [6.54, 2.83, 37.71], [6.48, 5.77, 37.29], [2.41, 3.54, 35.64], [5.18, 3.53, 35.63], [3.74, 5.72, 35.66], [6.49, 5.73, 34.0], [3.79, 4.22, 33.45], [1.09, 2.72, 32.95], [5.16, 4.91, 31.28], [2.41, 4.92, 31.28], [3.86, 2.7, 31.28], [1.08, 2.65, 29.71], [6.54, 5.6, 29.1], [3.78, 4.09, 28.48], [2.37, 6.35, 26.85], [4.98, 6.31, 27.06], [6.52, 3.99, 26.93], [3.9, 3.53, 25.01]], "largest_force_eV_per_A": 0.053}, "notes_on_the_results": {"warnings": ["The joined cell has rearranged, moving an atom of Ta in Ta₂O₅ by 1.4 Å and an atom of Y in YIr₂ by 3.1 Å, and another search could end elsewhere.", "The crystals have begun to react or mix, and the values include that. These atoms have lost at least half of their shortest bonds to their own crystal, and are bonded to the other: 2 O of Ta₂O₅ (from Ta to Y) and 1 Ta of Ta₂O₅ (from O to Ir)."]}, "run_times": ["structure search with the learned potential PET-MAD and D3 (166 atoms): 444 s on 16 vCPUs (AMD EPYC).", "r²SCAN+rVV10 potentials and edges of a bulk crystal in our DFT code (14 atoms): 9 s on 16 vCPUs (Intel Xeon).", "HSE06 band edges of a bulk crystal in our DFT code (14 atoms): 10 s on 16 vCPUs (AMD EPYC).", "r²SCAN+rVV10 relaxation of a slab in our DFT code, 5 runs (54 to 166 atoms): 122 to 3,080 s each on 16 vCPUs (Intel Xeon).", "r²SCAN+rVV10 single point of a slab in our DFT code, 3 runs (166 atoms): 251 to 370 s each on 60 vCPUs (AMD EPYC, Intel Xeon).", "r²SCAN+rVV10 single point of a slab in our DFT code, 2 runs (54 to 112 atoms): 143 to 157 s each on 16 vCPUs (Intel Xeon).", "r²SCAN+rVV10 relaxation of a slab in our DFT code, 2 runs (54 atoms): 560 to 1,135 s each on 16 vCPUs (Intel Xeon).", "r²SCAN+rVV10 single point of a slab in our DFT code, 2 runs (54 atoms): 486 to 576 s each on 16 vCPUs (Intel Xeon)."]}